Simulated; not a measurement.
{"film": "amorphous Ga–Zn oxide (Ga:Zn = 1:2)", "defect": "a doubly ionised oxygen vacancy", "series": "Oxygen vacancies in whole cells of amorphous In–Ga–Zn oxides, from film to film", "method": "Plane-wave PAW DFT in our DFT code, at the one k-point (¼, ¼, ¼) and at the film's own fixed lattice. r²SCAN found the structures, with the middle of a smooth cutoff at 330 eV in the searches and then at 540 eV. HSE06, DD-PBE0 and HISS are single points at those structures, at 510 eV. DD-PBE0 has 1/ε∞ = 0.302 of exact exchange, by the film's calculated ε∞, and HISS is a double range-separated hybrid. An even number of electrons was relaxed without spin, and then tested for a lower magnetic state in r²SCAN, but not in the hybrids. \"HSE06, relaxed\" has each structure converged again in HSE06. The search alone was at the k-point (½, ½, ½). A site is named by the metals about its O in the perfect film. A vacancy's site is the O's place that is left over when all O are matched to those by the least movement. The vacancy was relaxed at every O, and again with each near O halfway into it. Further starts came from a learned potential, which relaxed nine hard shakes at every O, and annealed the 16 lowest sites for 16 ps at up to 900 K. The neutral vacancy was relaxed at every O and about the lowest ionised forms, with metals drawn together, but had no anneal of its own, which may raise the level. A neutral form counts only if it keeps its electrons, though one that gives them to the conduction band may lie lower. A minimum or a hop wasn't kept if its atoms that move over 0.5 Å (16 or more, for a neutral form) form a chain across the cell, and so join their own images. A glass can relax for good when it's disturbed. So at low or limiting minima the defect was undone and the film relaxed, and any gain of over 0.05 eV was added back there, and at each minimum that is nearer to that film than to the first. That test can miss a gain, so a low site may still owe some of its depth to one. It can also find a gain that a form hadn't taken, which puts that form too high. A vacancy's O was put back in its own place and in other holes, 24 of them for the lowest sites. Hops between those minima were then tried in rounds, the likeliest to carry the flow first, by nudged elastic bands, and each saddle was converged and relaxed down both sides. It gets the lesser of their gains, and lies no lower than either. A converged elastic band also joins its own ends, at its top, and a low one that failed to was run longer, with twice the images. A band can step over a narrow saddle or a gain, or pass through a minimum or a hop that spans the cell, and so may join its ends too low. A minimum's chain across the cell was counted from the first film. But once the search had ended, up to two refused minima of charge +2 were tested further, if they lay over 0.05 eV under the lowest and had no chain as counted from a film that had relaxed for good. Each was kept if it stayed that low after more tests for a gain, and also after allowing for its change against plain vacancies in a cell four times as large. A gain that those tests found was also added back at any kept minimum that is nearer to its film than to every earlier one. The long-range barrier is the top of the lowest way that was found from a site to its own periodic image, over the cell's lowest site, without the zero-point energy. The diffusivity D is that of one defect in equilibrium on the whole periodic network, as the mean of three axes. The search aims at the lowest way in any direction, so D is often that of one channel, which repeats from cell to cell. Rates are from harmonic transition-state theory with quantum modes and no thermal expansion, times Skodje and Truhlar's tunnelling factor for a parabolic barrier. A prefactor is one saddle's rate divided by exp(−barrier/kT), so it includes the zero-point energy, which the barrier leaves out. Every method's rate has r²SCAN's prefactor, in which any other mode within 15 cm⁻¹ of zero counts as 15. The modes are the whole cell's, at the search's settings. A site's share of the time includes its vibrations' free energy, and a rate from the lowest site counts only for that site's share. Only the sites and saddles that matter most were converged at 540 eV, and have their own hybrids and modes. The rest keep the search's energies, moved as those moved on average, though a hybrid can reorder them by a few tenths of an eV. A linear fit of ours, of the hybrids' energies to interatomic distances, then picked any further minima of charge +2 that a hybrid might put under the lowest, and up to three of those were converged too. One was passed over if it lay in another relaxed film, or if its own or a neighbour's undoing showed a gain in r²SCAN, or by that fit one of over half its depth in a hybrid. No value is the fit's. It also picked saddles to converge, where their assumed heights made a hybrid's way across seem too low or too high. A step's free energy is never taken as lower than that of either end. Where unconverged minima more than halved D in that way, the weightiest were converged too. A missed hop would make D too low, and a missed deeper site too high. A real film also has rarer and deeper sites than one cell, and other defects that trap, so fewer defects should move more slowly there. A formation energy has the Fermi level at the same method's conduction edge, with the atoms at rest, counts O from ½O₂ and H from ½H₂, and has Kumagai and Oba's correction for a charge's images, as the mean over the cell's converged structures at that charge. The level is the Fermi level at which the lowest forms that were found at the two charges tie, wherever they lie in the cell. It's counted from that edge, so one in the gap is negative. D is the vacancy's, as the net flow of O that it carries, and not a tracer's. D at the edge is for the Fermi level at the conduction edge, if the ionised vacancy freely becomes the cell's lowest neutral one, which is assumed not to move. That one's hops would raise it, and a lower neutral form would lower it. It leaves out the charge +1, and the change in vibrations between those two. In, Ga and Zn count as bonded to O within 2.65, 2.35 and 2.5 Å, and to H within 2.45, 2.2 and 2.25. A bond to O is broken or made if it passes that by 0.15 Å on both sides.", "film's_making": "The film is modelled by 7 cubic, periodic and stoichiometric cells of 156 atoms, with no surface and no hydrogen of their own. A learned potential cooled each from a melt, at 30 K/ps from 1,900 to 700 K, at no pressure. Most compositions were cooled more slowly, but those like this one then tend to crystallise. 1 more of this film's cells was dropped for beginning to crystallise. r²SCAN relaxed the cells to zero pressure, though a cube keeps a shear stress of about 1 GPa, and aged them: it put a vacancy (neutral, and +2) or a proton at each O, or a hydride beside each metal atom, relaxed, undid that and relaxed again, and kept any form that was over 0.04 eV lower with no O–O or metal–metal bond. A wider search can still find lower ones. A sputtered or ALD film isn't made so, and its structure may differ.", "known_errors": "An ionised vacancy's change fills much of so small a cell, so one cell's figures are rough. In six cells of different compositions, r²SCAN's search went on with more starts at every O, about 65% more hops and a longer anneal at 1,000 K. That found a lower way across in three, by 0.10 to 0.32 eV, and moved the barrier by 0.13 eV (root mean square; 9%) and D at 300 °C by 0.9 of a decade. In 12 cells the lowest site and the two weightiest saddles were converged again in a cell eight times as large, in r²SCAN at the lower cutoff and with no new search. The heights of 19 saddles moved by 0.27 eV (root mean square; 19% of the mean barrier), and by up to 0.8, while 5 didn't converge. None of those cells was of lowered density. A minimum that is nearer to several relaxed films than to the first takes the greatest of their gains, which may be too much. At the search's own sites every method takes r²SCAN's gain, which the lowest has in about a third of the cells. Some of a site's depth in a hybrid may be a gain of the film's that r²SCAN lacks. The remaining tests were of single hops in such films. At the full cutoff and with opposite finite differences, 12 hops' r²SCAN prefactors moved by 0.08 of a decade (root mean square; 20%), but the harmonic approximation itself wasn't tested. At the same structures, 31 r²SCAN barriers differed in VASP by 0.05 eV (root mean square; 6%). Against the RPA at the same structures, 36 barriers of defects with H were on average 12% lower in r²SCAN, and 7 to 8% in HSE06 and DD-PBE0, while HISS's scattered by 12%. For 24 of bare vacancies, the root mean square difference was 5% in HSE06 and DD-PBE0, 10% in r²SCAN and 14% in HISS.", "lab_check": "We found no measured barrier or rate that is known to be this defect's, so these values are unchecked. Models of films' anneals and transistors' drift that were built on like calculations have missed their tests against measurements.", "cell": {"name": "cell 6", "atoms": "Ga24 Zn48 O84", "side_Å": 12.54, "film's_density_g/cm³": 5.14, "defects_per_cm³": "5e+20"}, "search": "639 relaxations and 630 tried hops gave 486 minima and 275 saddles that were kept. Of those, 6 sites and 6 tops were converged at 540 eV and kept, which in r²SCAN at 300 °C have 99% of the defect's time and 86% of the resistance. The main ones are given.", "lowest_sites": [{"site": "O 117 (Ga2Zn)", "film's_change": {"furthest_move": "Ga by 1.09 Å", "move_over_0.5_Å": "1 Ga and 2 O", "bonds_broken": "1 Zn–O", "bonds_made": "2 Ga–O and 1 Zn–O"}, "over_the_lowest_eV": {"r²SCAN": 0.0, "HSE06": 0.0, "DD-PBE0": 0.0, "HISS": 0.0, "HSE06, relaxed": 0.0}, "share_of_the_defect's_time_in_r²SCAN": {"100 °C": "96%", "400 °C": "65%"}}, {"site": "O 117 (Ga2Zn)", "film's_change": {"furthest_move": "Ga by 0.89 Å", "move_over_0.5_Å": "1 Ga and 2 O", "bonds_made": "1 Ga–O and 1 Zn–O"}, "over_the_lowest_eV": {"r²SCAN": 0.16, "HSE06": 0.14, "DD-PBE0": 0.1, "HISS": 0.06, "HSE06, relaxed": 0.14}, "share_of_the_defect's_time_in_r²SCAN": {"100 °C": "2%", "400 °C": "14%"}}], "lowest_way_across_in_r²SCAN": {"steps": 9, "sites": "O 150 (GaZn2), O 86 (Ga2Zn2), O 117 (Ga2Zn), O 143 (Ga2Zn2), O 150 (GaZn2)"}, "long-range_barrier_eV": {"r²SCAN": 1.18, "HSE06": 1.16, "DD-PBE0": 1.16, "HISS": 1.18, "HSE06, relaxed": 1.16}, "its_range_across_methods": {"eV": 0.02, "percent_of_their_mean": 2}, "that_barrier_plus_the_lowest_site's_formation_energy_eV": {"r²SCAN": 4.33, "HSE06": 4.73, "DD-PBE0": 5.84, "HISS": 5.86, "HSE06, relaxed": 4.76}, "plainly_relaxed_vacancies_over_the_lowest_site_in_r²SCAN_eV": {"least": 0.16, "median": 1.58}, "level_(+2/0)_between_the_lowest_forms,_from_the_conduction_edge_eV": {"r²SCAN": -0.1, "HSE06": -0.39, "DD-PBE0": -0.91, "HISS": -0.77, "HSE06, relaxed": -0.41}, "diffusivity": {"100 °C": {"log10_of_D_in_cm²/s": {"r²SCAN": -16.3, "HSE06": -16.3, "DD-PBE0": -16.3, "HISS": -16.7, "HSE06, relaxed": -16.3}, "range_in_decades": 0.5, "log10_of_D_at_the_edge": {"r²SCAN": -19.0, "DD-PBE0": -40.8, "HISS": -37.4, "HSE06, relaxed": -27.2}}, "200 °C": {"log10_of_D_in_cm²/s": {"r²SCAN": -13.0, "HSE06": -13.1, "DD-PBE0": -13.1, "HISS": -13.6, "HSE06, relaxed": -13.1}, "range_in_decades": 0.5, "log10_of_D_at_the_edge": {"r²SCAN": -15.1, "HSE06": -21.4, "DD-PBE0": -32.3, "HISS": -29.7, "HSE06, relaxed": -21.6}}, "300 °C": {"log10_of_D_in_cm²/s": {"r²SCAN": -11.0, "HSE06": -11.1, "DD-PBE0": -11.1, "HISS": -11.5, "HSE06, relaxed": -11.1}, "range_in_decades": 0.5}, "400 °C": {"log10_of_D_in_cm²/s": {"r²SCAN": -9.6, "HSE06": -9.7, "DD-PBE0": -9.8, "HISS": -10.1, "HSE06, relaxed": -9.7}, "range_in_decades": 0.5, "log10_of_D_at_the_edge": {"r²SCAN": -10.9, "HSE06": -15.4, "DD-PBE0": -23.1, "HISS": -21.2, "HSE06, relaxed": -15.5}}}, "Arrhenius_fit_of_D": {"activation_energy_eV": {"r²SCAN": 1.12, "HSE06": 1.09, "DD-PBE0": 1.08, "HISS": 1.1, "HSE06, relaxed": 1.09}, "log10_of_D0_in_cm²/s": {"r²SCAN": -1.2, "HSE06": -1.5, "DD-PBE0": -1.6, "HISS": -1.8, "HSE06, relaxed": -1.5}}, "notes": ["The defect was undone at 60 minima of charge +2, and gains of up to 0.15 eV were added back at 3 of all 486.", "In the search's r²SCAN a refused minimum lay 0.10 eV (9% of the long-range barrier) under the lowest site, in a film that had relaxed for good, with the gain that was then known added back. It wasn't kept, as after further tests for a gain it lay 0.10 eV under, and then rose by 0.18 in a cell four times as large.", "At 540 eV, 1 of the search's low minima became the same structure as another, which is counted once.", "At 1 of the converged sites and tops the run in relaxed HSE06 failed or moved away, so the HSE06 single point stands in, plus the others' mean change on relaxing.", "At 1 of the sites and tops that matter the run at the full cutoff failed or moved away, so the search's energy stands in."], "run_times": ["rough r²SCAN relaxations of a search, in our DFT code, 206 runs (156 atoms): 31 to 1,749 s each on 4 vCPUs (AMD EPYC, Intel Xeon).", "rough r²SCAN searches for saddles, from guesses or nudged elastic bands, with their descents, in our DFT code, 630 runs (155 atoms): 65 to 3,434 s each on 4 vCPUs (AMD EPYC, Intel Xeon).", "rough r²SCAN nudged elastic bands with twice the images, and their saddles and descents, in our DFT code (155 atoms): 1,133 s on 8 vCPUs (Intel Xeon).", "rough r²SCAN relaxations of a search, in our DFT code, 19 runs (156 atoms): 26 to 799 s each on 8 vCPUs (AMD EPYC, Intel Xeon).", "rough r²SCAN relaxations in a cell four times as large, in our DFT code, 6 runs (623 to 624 atoms): 127 to 554 s each on 16 vCPUs (AMD EPYC, Intel Xeon).", "r²SCAN relaxation and single point, in our DFT code, 8 runs (155 atoms): 142 to 461 s each on 8 vCPUs (AMD EPYC, Intel Xeon).", "single points in HSE06, DD-PBE0, HISS, with the search for lower states, in our DFT code, 13 runs (155 atoms): 522 to 1,653 s each on 16 vCPUs (AMD EPYC, Intel Xeon).", "HSE06 relaxation and single point, in our DFT code, 8 runs (155 atoms): 291 to 1,049 s each on 16 vCPUs (AMD EPYC, Intel Xeon).", "the whole cell's rough r²SCAN force constants, by finite differences, in our DFT code, 13 runs (155 atoms): 97 to 144 s each on one H100.", "r²SCAN saddle search and single point, in our DFT code, 5 runs (155 atoms): 206 to 634 s each on 8 vCPUs (AMD EPYC, Intel Xeon).", "HSE06 saddle search and single point, in our DFT code, 3 runs (155 atoms): 429 to 853 s each on 16 vCPUs (AMD EPYC, Intel Xeon).", "HSE06 saddle search and single point, in our DFT code, 2 runs (155 atoms): 25 to 47 s each on one H100.", "the molecule O₂ in each method, in our DFT code (2 atoms): 43 s on one H200."]}